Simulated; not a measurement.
{"material": "I4₁/amd Mg₂NF(001) on I4₁/amd BaCu₂O₂(001)", "family": "junctions of semiconductors and insulators", "design": {"substrate": "BaCu2O2", "film": "Mg2NF", "fit": 1}, "method": "One abrupt interface between two stoichiometric slabs in vacuum, at 0 K, with the film strained to the substrate. Indices are on the axes of each space group's standard setting. Each crystal was relaxed beforehand in r²SCAN+rVV10 in VASP. The learned potential PET-MAD ranked its faces and endings, and with D3 chose the arrangement, and but for magnetic metals and some other magnets set the film's thinning and inner displacements and each slab's far face, which DFT holds as they are. r²SCAN+rVV10 in our DFT code (PAW, 480 eV, dipole correction) relaxed up to 6 Å on each side of the interface, and the same atoms of each slab alone, for up to three pairs of endings. The values are those of the pair with the highest work of separation less the cost of its two cuts, which is the potential's less what the bare slabs gain in DFT. Band edges are those of the unstrained bulk crystals in HSE06, plus any spin–orbit shift from r²SCAN in VASP, lined up by the atoms' potentials in each slab's middle, and followed to the interface along any field there.", "check_against_measurements": {"summary": "The valence offsets were compared with published measurements on 103 pairs, whatever face was measured, and the conduction offsets on 40, many of them derived from measured gaps. They were 0.91 and 0.93 eV off (root mean square). Half of the valence offsets were within 0.38 eV, but 19 missed by over 1 eV, and the worst by 3.9 eV. Sorted afterwards, those with a face that is said to be made neutral by a partly filled plane, or with a warning of a field, did no better than predicting no change, and those with a gap of over 6 eV were about 1.2 eV off. The work and the dipole are unchecked. About a fifth of the library was added after this comparison: most of its magnets, ordered alloys and semimetals, every crystal of over 24 atoms, and those with Pr, Nd or a noble gas.", "properties": {"valence offset": {"bar": "missed, with a mean error in a change of 0.92 eV, against a bar of 0.35 and 1.76 for predicting no change", "least_change_taken_as_resolved": "0.95 eV"}, "conduction offset": {"bar": "missed, with a mean error in a change of 0.70 eV, against a bar of 0.35 and 1.42 for predicting no change", "least_change_taken_as_resolved": "0.95 eV"}}}, "known_limit": "Our DFT code often warns that a k-mesh, which is shifted off Γ, lacks the crystal's symmetry. For 107 bulk crystals with that warning, the HSE06 gaps were within 0.1 eV of VASP's. Its effect on the slabs is untested.", "warnings": ["Nothing tests how far the two crystals would react in time, or whether this interface could be grown. Other faces, endings or oxygen contents can give very different values."], "caution": "Some of these results are doubtful; see the notes after them.", "substrate": {"formula": "BaCu2O2", "space_group": "I4_1/amd", "lattice_lengths_A": [5.693, 5.693, 10.027], "face": "(001)", "cells_in_the_ending": 1, "outer_planes_before_relaxing": "Cu, BaO₂ at 1.3 Å, Cu₂ at 2.5 Å (the cut goes through a plane of Cu₂, and leaves it partly filled, with Cu)", "on_the_relaxed_bare_face": "each element's outermost atom lies at a depth of 0.0 Å for Ba, 0.0 Å for O and 0.0 Å for Cu", "hse06_gap_eV": 2.58, "r2scan_rvv10_gap_without_spin_orbit_coupling_eV": 1.58, "spin_orbit_coupling_included": true, "bare_ionisation_energy_eV": 4.19, "bare_electron_affinity_eV": 1.6}, "film": {"formula": "Mg2NF", "space_group": "I4_1/amd", "lattice_lengths_A": [4.156, 4.156, 9.986], "face": "(001)", "cells_in_the_ending": 1, "outer_planes_before_relaxing": "Mg, NF at 0.4 Å, Mg at 0.7 Å, Mg at 2.5 Å", "on_the_relaxed_bare_face": "each element's outermost atom lies at a depth of 0.0 Å for F, 0.1 Å for Mg and 0.5 Å for N", "note": "The lattice lengths are the unstrained crystal's, and the bare levels the strained film's.", "hse06_gap_eV": 3.67, "r2scan_rvv10_gap_without_spin_orbit_coupling_eV": 2.93, "spin_orbit_coupling_included": false, "bare_ionisation_energy_eV": 4.42, "bare_electron_affinity_eV": 0.75}, "fit": "2 cells of Mg₂NF(001) on 1 of BaCu₂O₂(001), with [1-10] along [100], in 32.4 Å² and 104 atoms; the film is strained by −3.1% and −3.1% in the plane and +2.9% along its normal", "values": {"valence_offset_eV": -0.01, "conduction_offset_eV": 1.08, "work_of_separation_J_per_m2": 1.62, "shortest_distance_across_A": 2.01, "interface_dipole_eV": 0.23, "alignment": "between types I and II, as the two valence edges are nearly level"}, "standard_errors": {}, "definitions": {"valence_offset_eV": "The film's valence edge less the substrate's.", "conduction_offset_eV": "The film's conduction edge less the substrate's.", "work_of_separation_J_per_m2": "The energy to part the interface into two relaxed slabs, with the film still strained.", "shortest_distance_across_A": "The shortest distance between an atom of the substrate and one of the film.", "interface_dipole_eV": "How far joining raises the film's levels against the substrate's, from where a common vacuum level puts them."}, "search": ["the learned potential PET-MAD, with D3's dispersion, relaxed 32 placings, and has a work of separation of 1.68 J/m² for this one", "BaCu₂O₂ ends, before relaxing and in one cell of its face, in Cu, BaO₂ at 1.3 Å, Cu₂ at 2.5 Å (the cut goes through a plane of Cu₂, and leaves it partly filled, with Cu)", "Mg₂NF ends, before relaxing and in one cell of its face, in Mg, NF at 0.4 Å, Mg at 0.7 Å, Mg at 2.5 Å"], "other_endings": [], "bonding": "shortest distance across 2.01 Å (Mg–O, the film's atom first); contacts within 1.17 times their covalent radii and 0.7 Å of both atoms' shortest: Mg–O 6.2 per nm² at 2.01–2.07 Å, N–Cu 3.1 per nm² at 2.04 Å, Mg–Cu 3.1 per nm² at 2.48 Å, F–Ba 3.1 per nm² at 3.10 Å, Mg–Ba 3.1 per nm² at 3.15 Å, N–Ba 3.1 per nm² at 3.15 Å", "structure": {"cell_A": [[5.693, 0.0, 0.0], [0.0, 5.693, 0.0], [0.0, 0.0, 51.84]], "symbols": "Cu O Ba O Cu Cu O Ba O Cu Cu O Ba O Cu Cu O Ba O Cu Cu O Ba O Cu Cu O Ba O Cu Cu O Ba O Cu Cu O Ba O Cu Mg N F Mg Mg N F Mg Mg N F Mg Mg N F Mg Mg N F Mg Mg N F Mg Mg N F Mg Mg N F Mg Mg N F Mg Mg N F Mg Mg N F Mg Mg N F Mg Mg N F Mg Mg N F Mg Mg N F Mg Mg N F Mg", "substrate_atoms": 40, "positions_from_the_learned_potential_A": [[5.68, 1.82, 6.59], [5.66, 0.02, 6.56], [2.85, 5.62, 6.52], [2.84, 2.89, 6.94], [4.2, 2.9, 8.14], [1.48, 2.89, 8.13], [5.69, 2.95, 9.2], [5.69, 0.01, 9.16], [2.84, 0.01, 9.24], [2.84, 4.25, 10.39], [2.85, 1.44, 10.4], [2.85, 2.85, 11.6], [0.0, 2.85, 11.7], [5.69, 5.69, 11.81], [1.42, 0.0, 12.96], [4.27, 0.0, 12.96], [2.85, 0.0, 14.1], [2.85, 2.85, 14.21], [5.69, 2.85, 14.31], [0.0, 1.42, 15.46], [0.0, 4.27, 15.46], [0.0, 0.0, 16.61], [2.85, 0.0, 16.72], [2.85, 2.85, 16.82], [4.27, 2.85, 17.97], [1.42, 2.85, 17.97], [0.0, 2.85, 19.12], [0.0, 0.0, 19.22], [2.85, 5.69, 19.33], [2.83, 4.27, 20.46], [2.83, 1.42, 20.46], [2.81, 2.85, 21.6], [5.66, 2.86, 21.75], [5.6, 0.05, 21.85], [1.26, 0.01, 23.09], [4.13, 0.03, 22.93], [2.77, 0.05, 24.16], [2.82, 2.83, 24.16], [0.29, 2.99, 24.25], [5.24, 4.7, 24.83], [1.77, 1.56, 45.23], [3.19, 0.14, 44.74], [0.35, 0.14, 45.32], [1.77, 4.41, 44.48], [3.19, 0.14, 42.64], [1.77, 4.41, 42.23], [1.77, 1.56, 42.1], [3.19, 2.98, 41.78], [1.77, 4.41, 40.06], [0.35, 0.14, 39.65], [3.2, 0.14, 39.64], [1.77, 1.56, 39.24], [0.35, 0.14, 37.49], [1.77, 1.56, 37.08], [1.77, 4.41, 37.07], [0.35, 2.99, 36.66], [1.77, 1.56, 34.92], [3.2, 0.14, 34.51], [0.35, 0.14, 34.51], [1.77, 4.41, 34.1], [3.2, 0.14, 32.35], [1.77, 4.41, 31.94], [1.77, 1.56, 31.93], [3.2, 2.99, 31.53], [1.77, 4.41, 29.79], [0.34, 0.13, 29.36], [3.19, 0.14, 29.47], [1.77, 1.55, 28.97], [0.35, 0.13, 27.18], [1.78, 1.55, 26.87], [1.77, 4.35, 26.68], [0.33, 2.83, 26.25], [4.61, 4.41, 45.23], [0.35, 2.98, 44.74], [3.19, 2.98, 45.32], [4.62, 1.56, 44.48], [0.35, 2.99, 42.64], [4.62, 1.56, 42.23], [4.62, 4.41, 42.1], [0.35, 0.14, 41.78], [4.62, 1.56, 40.06], [3.2, 2.99, 39.65], [0.35, 2.98, 39.64], [4.62, 4.41, 39.24], [3.2, 2.99, 37.49], [4.62, 4.41, 37.08], [4.62, 1.56, 37.07], [3.2, 0.14, 36.66], [4.62, 4.41, 34.92], [0.35, 2.99, 34.51], [3.2, 2.98, 34.51], [4.62, 1.56, 34.1], [0.35, 2.99, 32.35], [4.62, 1.56, 31.94], [4.62, 4.41, 31.93], [0.35, 0.14, 31.53], [4.62, 1.56, 29.8], [3.21, 2.99, 29.38], [0.35, 2.99, 29.44], [4.62, 4.43, 28.97], [3.19, 2.97, 27.29], [4.59, 4.41, 26.74], [4.55, 1.55, 26.61], [3.09, 0.12, 26.19]], "relaxed_positions_A": [[5.68, 1.82, 6.59], [5.66, 0.02, 6.56], [2.85, 5.62, 6.52], [2.84, 2.89, 6.94], [4.2, 2.9, 8.14], [1.48, 2.89, 8.13], [5.69, 2.95, 9.2], [5.69, 0.01, 9.16], [2.84, 0.01, 9.24], [2.84, 4.25, 10.39], [2.85, 1.44, 10.4], [2.85, 2.85, 11.6], [0.0, 2.85, 11.7], [5.69, 5.69, 11.81], [1.42, 0.0, 12.96], [4.27, 0.0, 12.96], [2.85, 0.0, 14.1], [2.85, 2.85, 14.21], [5.69, 2.85, 14.31], [0.0, 1.42, 15.46], [0.0, 4.27, 15.46], [0.0, 0.0, 16.61], [2.85, 0.0, 16.72], [2.85, 2.85, 16.82], [4.27, 2.85, 17.97], [1.42, 2.85, 17.97], [0.0, 2.85, 19.12], [0.0, 0.0, 19.22], [2.85, 5.69, 19.33], [2.83, 4.27, 20.46], [2.83, 1.43, 20.46], [2.81, 2.85, 21.6], [5.66, 2.86, 21.76], [5.61, 0.06, 21.84], [1.26, 0.01, 23.08], [4.15, 0.02, 22.93], [2.78, 0.03, 24.14], [2.82, 2.81, 24.18], [0.28, 2.99, 24.25], [5.23, 4.69, 24.82], [1.77, 1.56, 45.27], [3.19, 0.13, 44.78], [0.35, 0.13, 45.36], [1.77, 4.41, 44.53], [3.2, 0.14, 42.68], [1.77, 4.4, 42.28], [1.77, 1.56, 42.15], [3.2, 2.98, 41.83], [1.77, 4.41, 40.1], [0.35, 0.14, 39.69], [3.2, 0.14, 39.69], [1.77, 1.56, 39.28], [0.35, 0.14, 37.53], [1.77, 1.56, 37.12], [1.77, 4.41, 37.12], [0.35, 2.98, 36.71], [1.77, 1.56, 34.96], [3.2, 0.14, 34.55], [0.35, 0.14, 34.55], [1.77, 4.41, 34.14], [3.2, 0.14, 32.39], [1.77, 4.41, 31.98], [1.77, 1.56, 31.98], [3.2, 2.98, 31.57], [1.77, 4.4, 29.83], [0.34, 0.13, 29.38], [3.19, 0.14, 29.5], [1.77, 1.54, 28.98], [0.35, 0.13, 27.19], [1.79, 1.55, 26.88], [1.77, 4.34, 26.66], [0.33, 2.83, 26.25], [4.62, 4.4, 45.27], [0.35, 2.98, 44.78], [3.19, 2.98, 45.36], [4.62, 1.56, 44.53], [0.35, 2.98, 42.68], [4.62, 1.56, 42.28], [4.62, 4.4, 42.15], [0.35, 0.13, 41.83], [4.62, 1.56, 40.1], [3.2, 2.98, 39.69], [0.35, 2.98, 39.69], [4.62, 4.41, 39.28], [3.2, 2.98, 37.53], [4.62, 4.41, 37.12], [4.62, 1.56, 37.12], [3.2, 0.14, 36.71], [4.62, 4.41, 34.96], [0.35, 2.98, 34.55], [3.2, 2.98, 34.55], [4.62, 1.56, 34.14], [0.35, 2.98, 32.39], [4.62, 1.56, 31.98], [4.62, 4.41, 31.98], [0.35, 0.14, 31.57], [4.62, 1.56, 29.83], [3.21, 2.99, 29.4], [0.35, 2.98, 29.45], [4.62, 4.43, 28.98], [3.19, 2.96, 27.3], [4.59, 4.4, 26.74], [4.55, 1.54, 26.6], [3.09, 0.11, 26.18]], "largest_force_eV_per_A": 0.052}, "notes_on_the_results": {"warnings": ["BaCu₂O₂'s bare levels, and so the dipole, are those of its partly filled plane, and may be far from a real surface's. So may the line-up, where the crystals hardly bond.", "In the slab of Mg₂NF, the elements' potentials have shifted from the bulk's by amounts that differ by 0.26 eV, and their mean places its edges.", "Alone, the slab of BaCu₂O₂ has rearranged, moving an atom of Cu by 1.2 Å. Its bare levels are that slab's, and the work is measured against it."]}, "run_times": ["structure search with the learned potential PET-MAD and D3 (104 atoms): 166 s on 16 vCPUs (Intel Xeon).", "r²SCAN+rVV10 potentials and edges of a bulk crystal in our DFT code, 2 runs (8 to 10 atoms): 4 to 6 s each on 16 vCPUs (AMD EPYC).", "HSE06 band edges of a bulk crystal in our DFT code, 2 runs (8 to 10 atoms): 4 to 7 s each on 16 vCPUs (AMD EPYC).", "r²SCAN+rVV10 relaxation of a slab in our DFT code, 3 runs (40 to 104 atoms): 76 to 471 s each on 16 vCPUs (Intel Xeon).", "r²SCAN+rVV10 single point of a slab in our DFT code, 3 runs (40 to 104 atoms): 26 to 233 s each on 16 vCPUs (Intel Xeon)."]}